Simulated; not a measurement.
{"formula": "Nb12NiGa3", "space_group": "Pmmm", "property": "Bader charges", "method": {"name": "r²SCAN, with Bader's analysis of the density", "program": "our DFT code", "known_error": "In our tests on over 100 crystals, our DFT code's and VASP's mean charges of an element differed by 0.01 e in the median, and by about 0.3 e at most, in perchlorates, where our DFT code's match a calculation with all the electrons."}, "notes": ["A Bader charge is not an oxidation state: in a salt it's usually smaller, and in an alloy it also counts how the atoms share the space.", "Our own script averages the atoms' charges, and gives any maximum of the density on a bond between two like atoms of a non-metal or metalloid to those atoms.", "Electrons between the atoms, as in an electride, count as an atom's unless the density has a maximum there."], "caution": "The crystal's structure or ground state is in some doubt; see the notes after the results.", "structure": {"cell": {"a": 5.129, "b": 5.134, "c": 10.309}, "sites": [["Nb", "2m", 0, 0.2559, 0], ["Nb", "2n", 0, 0.2463, 0.5], ["Nb", "2s", 0.5, 0, 0.1187], ["Nb", "2s", 0.5, 0, 0.3711], ["Nb", "4x", 0.2529, 0.5, 0.2459], ["Ni", "1f", 0.5, 0.5, 0], ["Ga", "1h", 0.5, 0.5, 0.5], ["Ga", "2q", 0, 0, 0.2518]], "relaxed_in": "r²SCAN", "starting_structure": "a guess, made by putting other elements into a known structure and scaling its cell"}, "values": {"mean_charges_e": {"Nb": 0.32, "Ni": -1.1, "Ga": -0.91}, "mean_basin_volumes_Å3": {"Nb": 16.9, "Ni": 16.3, "Ga": 17.6}}, "ground_state": {"method": "r²SCAN", "program": "our DFT code", "energy_above_hull_meV_per_atom": 48, "magnetic_order": "antiferromagnetic", "kind_of_order_is_decided_in_this_method": false}, "notes_on_the_results": {"notes": ["The remaining notes are on the crystal's structure and ground state.", "The magnetic order is undecided, since the lowest states are too close to rank with confidence. DFT often gives a metal weak moments that the real one lacks, so this one's may not be real."]}, "run_times": {"this_property": ["Our DFT code, r²SCAN single point with Bader charges (32 atoms, 160 k-points, spin-polarised): 3.0 min on 16 vCPUs (Intel Xeon)."]}}